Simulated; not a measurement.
{"material": "P-1 HfZrO₄(110) [baddeleyite (110)] on Fdd2 PtF₄(010)", "family": "junctions of semiconductors and insulators", "design": {"substrate": "PtF4", "film": "HfZrO4", "fit": 1}, "method": "One abrupt interface between two stoichiometric slabs in vacuum, at 0 K, with the film strained to the substrate. Indices are on the axes of each space group's standard setting. Each crystal was relaxed beforehand in r²SCAN+rVV10 in VASP. The learned potential PET-MAD ranked its faces and endings, and with D3 chose the arrangement, and but for magnetic metals and some other magnets set the film's thinning and inner displacements and each slab's far face, which DFT holds as they are. r²SCAN+rVV10 in our DFT code (PAW, 480 eV, dipole correction) relaxed up to 6 Å on each side of the interface, and the same atoms of each slab alone, for up to three pairs of endings. The values are those of the pair with the highest work of separation less the cost of its two cuts, which is the potential's less what the bare slabs gain in DFT. Band edges are those of the unstrained bulk crystals in HSE06, plus any spin–orbit shift from r²SCAN in VASP, lined up by the atoms' potentials in each slab's middle, and followed to the interface along any field there.", "check_against_measurements": {"summary": "The valence offsets were compared with published measurements on 103 pairs, whatever face was measured, and the conduction offsets on 40, many of them derived from measured gaps. They were 0.91 and 0.93 eV off (root mean square). Half of the valence offsets were within 0.38 eV, but 19 missed by over 1 eV, and the worst by 3.9 eV. Sorted afterwards, those with a face that is said to be made neutral by a partly filled plane, or with a warning of a field, did no better than predicting no change, and those with a gap of over 6 eV were about 1.2 eV off. The work and the dipole are unchecked. About a fifth of the library was added after this comparison: most of its magnets, ordered alloys and semimetals, every crystal of over 24 atoms, and those with Pr, Nd or a noble gas.", "properties": {"valence offset": {"bar": "missed, with a mean error in a change of 0.92 eV, against a bar of 0.35 and 1.76 for predicting no change", "least_change_taken_as_resolved": "0.95 eV"}, "conduction offset": {"bar": "missed, with a mean error in a change of 0.70 eV, against a bar of 0.35 and 1.42 for predicting no change", "least_change_taken_as_resolved": "0.95 eV"}}}, "warnings": ["HfZrO₄ is a small ordered cell, which stands for a crystal whose mixed atoms are usually disordered. Its gap and band edges may differ from a random one's by a few tenths of an eV.", "Nothing tests how far the two crystals would react in time, or whether this interface could be grown. Other faces, endings or oxygen contents can give very different values."], "caution": "Some of these results are doubtful; see the notes after them.", "substrate": {"formula": "PtF4", "space_group": "Fdd2", "lattice_lengths_A": [9.236, 9.595, 5.534], "face": "(010)", "cells_in_the_ending": 1, "outer_planes_before_relaxing": "F, F at 0.8 Å, Pt at 1.6 Å, F₂ at 2.4 Å (the cut goes through a plane of F₂, and leaves it partly filled, with F)", "on_the_relaxed_bare_face": "each element's outermost atom lies at a depth of 0.0 Å for F and 1.4 Å for Pt", "hse06_gap_eV": 3.3, "r2scan_rvv10_gap_without_spin_orbit_coupling_eV": 1.82, "spin_orbit_coupling_included": true, "bare_ionisation_energy_eV": 11.68, "bare_electron_affinity_eV": 8.38}, "film": {"formula": "HfZrO4", "space_group": "P-1", "lattice_lengths_A": [5.118, 5.194, 5.295], "face": "(110)", "cells_in_the_ending": 1, "outer_planes_before_relaxing": "ZrO₃, Hf at 0.5 Å, O at 0.8 Å, O at 1.5 Å", "on_the_relaxed_bare_face": "each element's outermost atom lies at a depth of 0.0 Å for O, 0.4 Å for Zr and 0.5 Å for Hf", "note": "The lattice lengths are the unstrained crystal's, and the bare levels the strained film's.", "hse06_gap_eV": 5.37, "r2scan_rvv10_gap_without_spin_orbit_coupling_eV": 4.29, "spin_orbit_coupling_included": true, "bare_ionisation_energy_eV": 7.03, "bare_electron_affinity_eV": 1.66}, "fit": "2 cells of HfZrO₄(110) on 3 of PtF₄(010), with [001] along [101], in 76.7 Å² and 240 atoms; the film is strained by +2.6% and −2.5% in the plane and +0.4% along its normal", "values": {"valence_offset_eV": 0.74, "conduction_offset_eV": 2.81, "work_of_separation_J_per_m2": 1.12, "shortest_distance_across_A": 1.96, "interface_dipole_eV": -3.91, "alignment": "staggered (type II), with the lower conduction edge in PtF₄ and the higher valence edge in HfZrO₄"}, "standard_errors": {}, "definitions": {"valence_offset_eV": "The film's valence edge less the substrate's.", "conduction_offset_eV": "The film's conduction edge less the substrate's.", "work_of_separation_J_per_m2": "The energy to part the interface into two relaxed slabs, with the film still strained.", "shortest_distance_across_A": "The shortest distance between an atom of the substrate and one of the film.", "interface_dipole_eV": "How far joining raises the film's levels against the substrate's, from where a common vacuum level puts them."}, "search": ["the learned potential PET-MAD, with D3's dispersion, relaxed 32 placings, and has a work of separation of 1.35 J/m² for this one", "PtF₄ ends, before relaxing and in one cell of its face, in F, F at 0.8 Å, Pt at 1.6 Å, F₂ at 2.4 Å (the cut goes through a plane of F₂, and leaves it partly filled, with F)", "HfZrO₄ ends, before relaxing and in one cell of its face, in ZrO₃, Hf at 0.5 Å, O at 0.8 Å, O at 1.5 Å", "HfZrO₄'s indices are on its ordered cell's axes, and its (110) is the (110) face of its parent baddeleyite"], "other_endings": [], "bonding": "shortest distance across 1.96 Å (O–Pt, the film's atom first); contacts within 1.17 times their covalent radii and 0.7 Å of both atoms' shortest: O–Pt 2.6 per nm² at 1.96–2.07 Å, Hf–F 2.6 per nm² at 2.15–2.27 Å, Zr–F 5.2 per nm² at 2.15–2.24 Å", "structure": {"cell_A": [[5.383, 0.0, 0.0], [2.234, 14.24, 0.0], [0.0, 0.0, 51.2]], "symbols": "F F Pt F F F F Pt F F F F Pt F F F F Pt F F F F Pt F F F F Pt F F F F Pt F F F F Pt F F F F Pt F F F F Pt F F F F Pt F F F F Pt F F F F Pt F F F F Pt F F F F Pt F F F F Pt F F F F Pt F F F F Pt F F F F Pt F F F F Pt F F F F Pt F F F F Pt F F F F Pt F F F F Pt F F O O O Zr Hf O O Hf Zr O O O O O O Zr Hf O O Hf Zr O O O O O O Zr Hf O O Hf Zr O O O O O O Zr Hf O O Hf Zr O O O O O O Zr Hf O O Hf Zr O O O O O O Zr Hf O O Hf Zr O O O O O O Zr Hf O O Hf Zr O O O O O O Zr Hf O O Hf Zr O O O O O O Zr Hf O O Hf Zr O O O O O O Zr Hf O O Hf Zr O O O", "substrate_atoms": 120, "positions_from_the_learned_potential_A": [[1.55, 4.85, 6.89], [4.12, 4.85, 7.58], [5.35, 0.37, 8.48], [2.27, 3.35, 9.02], [3.58, 0.85, 9.37], [0.95, 0.81, 10.17], [4.91, 3.16, 10.01], [2.67, 0.05, 10.91], [1.45, 4.2, 11.64], [2.9, 1.87, 11.77], [4.18, 4.22, 12.49], [5.55, 1.86, 12.54], [3.95, 2.4, 13.35], [3.62, 0.72, 14.15], [2.21, 3.08, 14.16], [4.9, 3.08, 14.93], [0.93, 0.72, 14.94], [1.25, 2.4, 15.75], [2.89, 1.89, 16.55], [1.48, 4.25, 16.56], [5.59, 1.87, 17.33], [4.16, 4.26, 17.34], [5.37, 0.03, 18.15], [2.2, 3.09, 18.95], [3.63, 0.7, 18.96], [0.94, 0.7, 19.73], [4.89, 3.09, 19.74], [2.68, 0.03, 20.55], [1.42, 4.2, 21.41], [2.74, 1.9, 21.5], [4.1, 4.24, 22.11], [5.26, 1.92, 21.88], [3.83, 2.38, 23.02], [3.62, 0.66, 23.75], [2.37, 2.86, 24.6], [5.0, 2.85, 24.6], [1.0, 0.79, 23.69], [0.99, 1.6, 25.38], [2.33, 0.41, 26.08], [5.05, 0.18, 25.87], [4.08, 9.6, 6.89], [6.65, 9.6, 7.58], [2.5, 5.12, 8.48], [4.81, 8.1, 9.02], [6.12, 5.59, 9.37], [3.49, 5.56, 10.17], [2.07, 7.91, 10.01], [5.21, 4.8, 10.91], [3.99, 8.95, 11.64], [5.44, 6.62, 11.77], [6.72, 8.97, 12.49], [2.71, 6.61, 12.54], [6.49, 7.15, 13.35], [6.16, 5.47, 14.15], [4.75, 7.82, 14.16], [2.06, 7.82, 14.93], [3.47, 5.47, 14.94], [3.79, 7.15, 15.75], [5.43, 6.64, 16.55], [4.02, 9.0, 16.56], [2.75, 6.62, 17.33], [6.7, 9.01, 17.34], [2.52, 4.77, 18.15], [4.74, 7.84, 18.95], [6.17, 5.45, 18.96], [3.48, 5.45, 19.73], [2.05, 7.84, 19.74], [5.22, 4.77, 20.55], [3.99, 9.01, 21.35], [5.6, 6.49, 21.48], [1.4, 8.87, 22.15], [3.0, 6.66, 21.77], [1.68, 7.02, 23.06], [2.06, 5.38, 23.9], [6.24, 7.51, 25.01], [3.63, 7.44, 25.88], [4.83, 5.68, 24.02], [5.11, 6.14, 25.86], [1.16, 4.8, 26.12], [3.93, 4.68, 26.44], [4.39, 0.1, 6.89], [1.58, 0.1, 7.58], [5.04, 9.87, 8.48], [7.35, 12.84, 9.02], [3.28, 10.34, 9.37], [6.03, 10.3, 10.17], [4.61, 12.66, 10.01], [2.36, 9.55, 10.91], [6.53, 13.69, 11.64], [2.6, 11.37, 11.77], [3.88, 13.72, 12.49], [5.25, 11.36, 12.54], [3.64, 11.89, 13.35], [3.32, 10.21, 14.15], [7.29, 12.57, 14.16], [4.6, 12.57, 14.93], [6.01, 10.21, 14.94], [6.33, 11.89, 15.75], [2.58, 11.38, 16.55], [6.55, 13.74, 16.56], [5.28, 11.37, 17.33], [3.85, 13.76, 17.34], [5.06, 9.52, 18.15], [7.28, 12.59, 18.95], [3.33, 10.2, 18.96], [6.02, 10.2, 19.73], [4.59, 12.59, 19.74], [2.37, 9.52, 20.55], [6.52, 13.68, 21.34], [2.64, 11.32, 21.42], [3.83, 13.64, 22.0], [5.39, 11.28, 22.18], [3.76, 11.87, 22.91], [3.53, 10.25, 23.85], [2.05, 12.69, 23.59], [4.74, 12.74, 24.39], [6.13, 10.54, 24.77], [6.49, 12.32, 25.25], [2.81, 11.87, 26.03], [5.42, 11.84, 26.78], [1.26, 7.75, 44.31], [3.81, 7.79, 44.29], [6.49, 10.73, 44.15], [2.56, 6.15, 43.95], [2.59, 9.43, 43.8], [2.64, 4.08, 44.01], [4.18, 5.87, 42.74], [5.29, 7.59, 42.7], [4.29, 3.82, 42.52], [1.49, 6.2, 42.32], [4.06, 9.28, 42.23], [6.78, 9.19, 42.12], [5.52, 4.25, 40.75], [2.83, 4.32, 40.7], [5.31, 7.22, 40.6], [2.68, 9.72, 40.46], [1.57, 5.96, 40.26], [2.64, 7.68, 40.07], [4.39, 9.44, 39.24], [4.28, 4.06, 38.98], [4.34, 7.44, 38.78], [1.72, 9.98, 38.68], [3.02, 5.7, 38.56], [5.73, 5.75, 38.53], [5.66, 7.91, 37.11], [2.98, 7.97, 37.08], [4.28, 3.69, 36.96], [1.66, 6.22, 36.86], [1.72, 9.6, 36.65], [1.61, 4.23, 36.39], [3.41, 5.98, 35.61], [4.42, 7.72, 35.34], [3.35, 3.98, 35.14], [6.12, 6.52, 35.04], [3.16, 9.36, 34.92], [5.86, 9.41, 34.89], [4.67, 4.45, 33.47], [1.99, 4.51, 33.44], [4.41, 7.35, 33.32], [1.8, 9.88, 33.22], [6.12, 6.14, 33.02], [1.74, 7.89, 32.75], [3.52, 9.63, 31.96], [3.45, 4.23, 31.67], [3.48, 7.62, 31.49], [6.22, 10.1, 31.42], [2.16, 5.88, 31.28], [4.9, 5.92, 31.27], [4.77, 8.0, 29.82], [2.1, 8.08, 29.8], [3.43, 3.96, 29.64], [6.21, 6.35, 29.54], [6.24, 9.76, 29.28], [0.78, 4.31, 29.06], [2.48, 6.13, 28.22], [3.52, 7.94, 28.11], [2.41, 4.06, 27.81], [5.24, 6.73, 27.76], [2.3, 9.52, 27.7], [4.87, 9.51, 27.75], [0.14, 0.62, 44.31], [2.69, 0.67, 44.29], [5.38, 3.61, 44.15], [3.68, 13.27, 43.95], [1.47, 2.31, 43.8], [3.76, 11.2, 44.01], [5.29, 12.99, 42.74], [4.18, 0.47, 42.7], [5.41, 10.94, 42.52], [2.6, 13.32, 42.32], [2.95, 2.16, 42.23], [5.67, 2.07, 42.12], [6.63, 11.37, 40.75], [3.94, 11.44, 40.7], [4.19, 0.1, 40.6], [1.56, 2.6, 40.46], [2.69, 13.08, 40.26], [1.52, 0.56, 40.07], [3.27, 2.32, 39.24], [5.4, 11.18, 38.98], [3.22, 0.32, 38.78], [0.6, 2.85, 38.68], [4.14, 12.82, 38.56], [6.85, 12.87, 38.53], [4.54, 0.79, 37.11], [1.86, 0.85, 37.08], [5.4, 10.81, 36.96], [2.78, 13.34, 36.86], [0.6, 2.48, 36.65], [2.73, 11.35, 36.39], [4.52, 13.1, 35.61], [3.3, 0.6, 35.34], [4.47, 11.1, 35.14], [7.24, 13.64, 35.04], [2.04, 2.24, 34.92], [4.74, 2.29, 34.89], [5.79, 11.57, 33.47], [3.11, 11.63, 33.44], [3.3, 0.23, 33.32], [0.68, 2.76, 33.22], [7.23, 13.26, 33.02], [0.63, 0.77, 32.75], [2.4, 2.52, 31.99], [4.58, 11.37, 31.69], [2.36, 0.51, 31.52], [5.12, 3.04, 31.38], [3.33, 13.03, 31.33], [6.01, 13.06, 31.29], [3.67, 1.03, 29.97], [1.01, 1.06, 29.76], [4.66, 11.09, 29.69], [7.33, 13.49, 29.56], [5.02, 2.62, 29.27], [1.99, 11.45, 29.22], [3.59, 13.24, 28.3], [2.47, 0.71, 28.2], [3.61, 11.16, 27.92], [6.27, 13.78, 27.99], [1.1, 2.28, 27.38], [3.66, 2.42, 27.73]], "relaxed_positions_A": [[1.55, 4.85, 6.89], [4.12, 4.85, 7.58], [5.35, 0.37, 8.48], [2.27, 3.35, 9.02], [3.58, 0.85, 9.37], [0.95, 0.81, 10.17], [4.91, 3.16, 10.01], [2.67, 0.05, 10.91], [1.45, 4.2, 11.64], [2.9, 1.87, 11.77], [4.18, 4.22, 12.49], [5.55, 1.86, 12.54], [3.95, 2.4, 13.35], [3.62, 0.72, 14.15], [2.21, 3.08, 14.16], [4.9, 3.08, 14.93], [0.93, 0.72, 14.94], [1.25, 2.4, 15.75], [2.89, 1.89, 16.55], [1.48, 4.25, 16.56], [5.59, 1.87, 17.33], [4.16, 4.26, 17.34], [5.37, 0.03, 18.15], [2.2, 3.09, 18.95], [3.63, 0.7, 18.96], [0.94, 0.7, 19.73], [4.89, 3.09, 19.74], [2.68, 0.03, 20.55], [1.41, 4.22, 21.39], [2.75, 1.85, 21.49], [4.09, 4.21, 22.1], [5.26, 1.96, 21.86], [3.87, 2.38, 23.03], [3.68, 0.67, 23.77], [2.43, 2.87, 24.52], [5.03, 2.89, 24.58], [1.02, 0.86, 23.64], [1.03, 1.64, 25.35], [2.38, 0.43, 26.01], [5.12, 0.34, 25.95], [4.08, 9.6, 6.89], [6.65, 9.6, 7.58], [2.5, 5.12, 8.48], [4.81, 8.1, 9.02], [6.12, 5.59, 9.37], [3.49, 5.56, 10.17], [2.07, 7.91, 10.01], [5.21, 4.8, 10.91], [3.99, 8.95, 11.64], [5.44, 6.62, 11.77], [6.72, 8.97, 12.49], [2.71, 6.61, 12.54], [6.49, 7.15, 13.35], [6.16, 5.47, 14.15], [4.75, 7.82, 14.16], [2.06, 7.82, 14.93], [3.47, 5.47, 14.94], [3.79, 7.15, 15.75], [5.43, 6.64, 16.55], [4.02, 9.0, 16.56], [2.75, 6.62, 17.33], [6.7, 9.01, 17.34], [2.52, 4.77, 18.15], [4.74, 7.84, 18.95], [6.17, 5.45, 18.96], [3.48, 5.45, 19.73], [2.05, 7.84, 19.74], [5.22, 4.77, 20.55], [3.99, 9.05, 21.36], [5.58, 6.54, 21.46], [1.35, 8.86, 22.12], [2.97, 6.64, 21.73], [1.63, 6.99, 22.99], [2.12, 5.41, 23.85], [6.18, 7.49, 24.91], [3.63, 7.37, 25.87], [4.84, 5.59, 24.01], [5.13, 6.1, 25.84], [1.2, 4.8, 26.08], [4.03, 4.64, 26.48], [4.39, 0.1, 6.89], [1.58, 0.1, 7.58], [5.04, 9.87, 8.48], [7.35, 12.84, 9.02], [3.28, 10.34, 9.37], [6.03, 10.3, 10.17], [4.61, 12.66, 10.01], [2.36, 9.55, 10.91], [6.53, 13.69, 11.64], [2.6, 11.37, 11.77], [3.88, 13.72, 12.49], [5.25, 11.36, 12.54], [3.64, 11.89, 13.35], [3.32, 10.21, 14.15], [7.29, 12.57, 14.16], [4.6, 12.57, 14.93], [6.01, 10.21, 14.94], [6.33, 11.89, 15.75], [2.58, 11.38, 16.55], [6.55, 13.74, 16.56], [5.28, 11.37, 17.33], [3.85, 13.76, 17.34], [5.06, 9.52, 18.15], [7.28, 12.59, 18.95], [3.33, 10.2, 18.96], [6.02, 10.2, 19.73], [4.59, 12.59, 19.74], [2.37, 9.52, 20.55], [6.5, 13.7, 21.36], [2.6, 11.33, 21.41], [3.8, 13.64, 21.99], [5.32, 11.28, 22.14], [3.72, 11.88, 22.91], [3.5, 10.27, 23.86], [2.05, 12.76, 23.64], [4.69, 12.76, 24.4], [6.2, 10.59, 24.6], [6.42, 12.33, 25.26], [2.72, 11.85, 26.03], [5.33, 11.71, 26.71], [1.25, 7.69, 44.26], [3.8, 7.73, 44.25], [6.48, 10.68, 44.1], [2.55, 6.09, 43.9], [2.57, 9.37, 43.75], [2.63, 4.02, 43.96], [4.16, 5.81, 42.69], [5.28, 7.53, 42.66], [4.28, 3.77, 42.47], [1.47, 6.14, 42.27], [4.05, 9.23, 42.18], [6.77, 9.13, 42.07], [5.5, 4.19, 40.7], [2.81, 4.26, 40.65], [5.3, 7.16, 40.55], [2.67, 9.66, 40.41], [1.56, 5.9, 40.21], [2.63, 7.63, 40.02], [4.38, 9.38, 39.2], [4.27, 4.01, 38.94], [4.33, 7.39, 38.73], [1.71, 9.92, 38.63], [3.01, 5.64, 38.51], [5.72, 5.69, 38.48], [5.65, 7.86, 37.06], [2.97, 7.91, 37.03], [4.27, 3.63, 36.91], [1.65, 6.16, 36.81], [1.71, 9.55, 36.61], [1.6, 4.17, 36.34], [3.39, 5.92, 35.56], [4.41, 7.67, 35.3], [3.34, 3.93, 35.09], [6.11, 6.46, 34.99], [3.15, 9.3, 34.88], [5.85, 9.35, 34.84], [4.66, 4.4, 33.42], [1.98, 4.45, 33.39], [4.4, 7.29, 33.27], [1.79, 9.82, 33.17], [6.1, 6.09, 32.97], [1.73, 7.83, 32.71], [3.51, 9.57, 31.89], [3.43, 4.18, 31.65], [3.47, 7.56, 31.47], [6.21, 10.05, 31.36], [2.16, 5.82, 31.23], [4.88, 5.86, 31.21], [4.76, 7.96, 29.8], [2.08, 8.03, 29.77], [3.43, 3.92, 29.61], [6.21, 6.3, 29.54], [6.21, 9.69, 29.25], [0.78, 4.27, 29.01], [2.5, 6.08, 28.2], [3.5, 7.89, 28.08], [2.44, 4.03, 27.79], [5.25, 6.68, 27.71], [2.28, 9.46, 27.68], [4.84, 9.46, 27.71], [0.13, 0.57, 44.26], [2.68, 0.61, 44.25], [5.36, 3.56, 44.1], [3.67, 13.21, 43.9], [1.46, 2.25, 43.75], [3.75, 11.14, 43.96], [5.28, 12.93, 42.69], [4.16, 0.41, 42.66], [5.4, 10.89, 42.47], [2.59, 13.26, 42.27], [2.94, 2.1, 42.18], [5.65, 2.01, 42.07], [6.62, 11.31, 40.7], [3.93, 11.38, 40.65], [4.18, 0.04, 40.55], [1.55, 2.54, 40.41], [2.68, 13.02, 40.21], [1.51, 0.51, 40.02], [3.26, 2.26, 39.2], [5.39, 11.13, 38.94], [3.21, 0.27, 38.73], [0.59, 2.8, 38.63], [4.13, 12.76, 38.51], [6.83, 12.81, 38.48], [4.53, 0.74, 37.06], [1.85, 0.79, 37.03], [5.39, 10.75, 36.91], [2.77, 13.28, 36.81], [0.59, 2.42, 36.61], [2.72, 11.29, 36.34], [4.51, 13.04, 35.56], [3.29, 0.55, 35.3], [4.46, 11.05, 35.09], [7.22, 13.58, 34.99], [2.03, 2.18, 34.88], [4.73, 2.23, 34.84], [5.78, 11.52, 33.42], [3.1, 11.57, 33.39], [3.29, 0.17, 33.27], [0.67, 2.7, 33.17], [7.22, 13.21, 32.97], [0.61, 0.71, 32.71], [2.39, 2.46, 31.92], [4.56, 11.31, 31.67], [2.35, 0.45, 31.48], [5.1, 2.97, 31.33], [3.31, 12.97, 31.26], [5.99, 13.0, 31.23], [3.68, 0.94, 29.88], [1.01, 1.02, 29.7], [4.61, 11.03, 29.65], [7.31, 13.45, 29.52], [5.02, 2.59, 29.25], [1.93, 11.42, 29.18], [3.58, 13.2, 28.24], [2.47, 0.69, 28.14], [3.57, 11.11, 27.92], [6.25, 13.68, 27.86], [1.14, 2.28, 27.32], [3.69, 2.37, 27.69]], "largest_force_eV_per_A": 0.147}, "notes_on_the_results": {"warnings": ["Alone, the slab of PtF₄ has states deep in its gap, as a face that isn't fully reconstructed does. Its bare levels, the dipole and the work may therefore be far from a real surface's, and so may the line-up where the crystals hardly bond.", "The joined cell has next to no gap in r²SCAN, so the offsets depend on how the states there are filled.", "The joined cell has rearranged, moving an atom of F in PtF₄ by 2.4 Å, and another search could end elsewhere.", "The crystals have begun to react or mix, and the values include that. These atoms have lost at least half of their shortest bonds to their own crystal, and are bonded to the other: 1 F of PtF₄ (from Pt to Hf).", "Alone, the slab of PtF₄ has rearranged, moving an atom of F by 1.9 Å. Its bare levels are that slab's, and the work is measured against it."]}, "run_times": ["structure search with the learned potential PET-MAD and D3 (240 atoms): 828 s on 16 vCPUs (AMD EPYC).", "r²SCAN+rVV10 potentials and edges of a bulk crystal in our DFT code, 2 runs (10 to 12 atoms): 6 to 12 s each on 16 vCPUs (AMD EPYC).", "HSE06 band edges of a bulk crystal in our DFT code, 2 runs (10 to 12 atoms): 9 to 19 s each on 16 vCPUs (AMD EPYC).", "r²SCAN+rVV10 relaxation of a slab in our DFT code, 4 runs (120 to 240 atoms): 197 to 3,651 s each on 16 vCPUs (Intel Xeon).", "r²SCAN+rVV10 single point of a slab in our DFT code, 3 runs (120 to 240 atoms): 81 to 514 s each on 16 vCPUs (Intel Xeon)."]}